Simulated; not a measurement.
{"material": "P-4m2 Ga₂AsP(100) [zincblende (110)] on I4mm Pb₂ZrTiO₆(110) [perovskite (100)]", "family": "junctions of semiconductors and insulators", "design": {"substrate": "Pb2ZrTiO6", "film": "Ga2AsP", "fit": 1}, "method": "One abrupt interface between two stoichiometric slabs in vacuum, at 0 K, with the film strained to the substrate. Indices are on the axes of each space group's standard setting. Each crystal was relaxed beforehand in r²SCAN+rVV10 in VASP. The learned potential PET-MAD ranked its faces and endings, and with D3 chose the arrangement, and but for magnetic metals and some other magnets set the film's thinning and inner displacements and each slab's far face, which DFT holds as they are. r²SCAN+rVV10 in our DFT code (PAW, 480 eV, dipole correction) relaxed up to 6 Å on each side of the interface, and the same atoms of each slab alone, for up to three pairs of endings. The values are those of the pair with the highest work of separation less the cost of its two cuts, which is the potential's less what the bare slabs gain in DFT. Band edges are those of the unstrained bulk crystals in HSE06, plus any spin–orbit shift, lined up by the atoms' potentials in each slab's middle, and followed to the interface along any field there. The spin–orbit shifts of Pb₂ZrTiO₆ are HSE06's own, on that build. They're how far the whole zone's edges move, against the mean potential, when the coupling is turned on. The spin–orbit shifts of Ga₂AsP are from r²SCAN in VASP.", "check_against_measurements": {"summary": "The valence offsets were compared with published measurements on 103 pairs, whatever face was measured, and the conduction offsets on 40, many of them derived from measured gaps. They were 0.91 and 0.93 eV off (root mean square). Half of the valence offsets were within 0.38 eV, but 19 missed by over 1 eV, and the worst by 3.9 eV. Sorted afterwards, those with a face that is said to be made neutral by a partly filled plane, or with a warning of a field, did no better than predicting no change, and those with a gap of over 6 eV were about 1.2 eV off. The work and the dipole are unchecked. About a fifth of the library was added after this comparison: most of its magnets, ordered alloys and semimetals, every crystal of over 24 atoms, and those with Pr, Nd or a noble gas.", "properties": {"valence offset": {"bar": "missed, with a mean error in a change of 0.92 eV, against a bar of 0.35 and 1.76 for predicting no change", "least_change_taken_as_resolved": "0.95 eV"}, "conduction offset": {"bar": "missed, with a mean error in a change of 0.70 eV, against a bar of 0.35 and 1.42 for predicting no change", "least_change_taken_as_resolved": "0.95 eV"}}}, "known_limit": "Our DFT code often warns that a k-mesh, which is shifted off Γ, lacks the crystal's symmetry. For 107 bulk crystals with that warning, the HSE06 gaps were within 0.1 eV of VASP's. Its effect on the slabs is untested.", "warnings": ["Under this face, Ga₂AsP's ordered cell has planes with unlike shares of As and P, where a random alloy's are alike. So its bare levels and the values belong to this ordering and ending, and needn't be the alloy's.", "Pb₂ZrTiO₆ is a small ordered cell, which stands for a crystal whose mixed atoms are usually disordered. Its gap and band edges may differ from a random one's by a few tenths of an eV.", "Ga₂AsP is a small ordered cell, which stands for a crystal whose mixed atoms are usually disordered. Its gap and band edges may differ from a random one's by a few tenths of an eV.", "Nothing tests how far the two crystals would react in time, or whether this interface could be grown. Other faces, endings or oxygen contents can give very different values."], "caution": "Some of these results are doubtful; see the notes after them.", "substrate": {"formula": "Pb2ZrTiO6", "space_group": "I4mm", "lattice_lengths_A": [5.683, 5.683, 8.287], "face": "(110)", "cells_in_the_ending": 1, "outer_planes_before_relaxing": "ZrTiO₄, Pb₂O₂ at 2.0 Å", "on_the_relaxed_bare_face": "each element's outermost atom lies at a depth of 0.0 Å for O, 0.2 Å for Zr, 0.3 Å for Ti and 1.6 Å for Pb", "hse06_gap_eV": 3.11, "r2scan_rvv10_gap_without_spin_orbit_coupling_eV": 2.58, "spin_orbit_coupling_included": true, "bare_ionisation_energy_eV": 6.0, "bare_electron_affinity_eV": 2.89}, "film": {"formula": "Ga2AsP", "space_group": "P-4m2", "lattice_lengths_A": [3.912, 3.912, 5.561], "face": "(100)", "cells_in_the_ending": 1, "outer_planes_before_relaxing": "GaP, GaAs at 2.0 Å", "on_the_relaxed_bare_face": "each element's outermost atom lies at a depth of 0.0 Å for P, 0.5 Å for Ga and 2.1 Å for As", "note": "The lattice lengths are the unstrained crystal's, and the bare levels the strained film's.", "hse06_gap_eV": 1.76, "r2scan_rvv10_gap_without_spin_orbit_coupling_eV": 1.45, "spin_orbit_coupling_included": true, "bare_ionisation_energy_eV": 5.44, "bare_electron_affinity_eV": 3.68}, "fit": "3 cells of Ga₂AsP(100) on 2 of Pb₂ZrTiO₆(110), with [001] along [1-11], in 66.6 Å² and 172 atoms; the film is strained by +4.2% and −2.1% in the plane and −0.9% along its normal", "values": {"valence_offset_eV": 1.85, "conduction_offset_eV": 0.5, "work_of_separation_J_per_m2": 0.88, "shortest_distance_across_A": 1.87, "interface_dipole_eV": 1.29, "alignment": "staggered (type II), with the lower conduction edge in Pb₂ZrTiO₆ and the higher valence edge in Ga₂AsP"}, "standard_errors": {}, "definitions": {"valence_offset_eV": "The film's valence edge less the substrate's.", "conduction_offset_eV": "The film's conduction edge less the substrate's.", "work_of_separation_J_per_m2": "The energy to part the interface into two relaxed slabs, with the film still strained.", "shortest_distance_across_A": "The shortest distance between an atom of the substrate and one of the film.", "interface_dipole_eV": "How far joining raises the film's levels against the substrate's, from where a common vacuum level puts them."}, "search": ["the learned potential PET-MAD, with D3's dispersion, relaxed 64 placings of 4 pairs of endings, and has a work of separation of 0.84 J/m² for this one", "Pb₂ZrTiO₆ ends, before relaxing and in one cell of its face, in ZrTiO₄, Pb₂O₂ at 2.0 Å", "Ga₂AsP ends, before relaxing and in one cell of its face, in GaP, GaAs at 2.0 Å", "Pb₂ZrTiO₆'s indices are on its ordered cell's axes, and its (110) is the (100) face of its parent perovskite", "Ga₂AsP's indices are on its ordered cell's axes, and its (100) is the (110) face of its parent zincblende"], "other_endings": ["in the same DFT with Ga₂AsP ending in GaAs, GaP at 2.0 Å, which ranks 0.26 J/m² behind: valence offset +1.27 eV, conduction offset −0.08 eV, dipole +0.71 eV and work of separation 0.62 J/m², with a bare ionisation energy of 5.43 eV for Ga₂AsP and Ga–O nearest across (its joined cell's furthest atom, of O, moved 1.65 Å; less sure, for a rearranged joined cell and the start of a reaction or of mixing)", "in the same DFT with Pb₂ZrTiO₆ ending in Pb₂O₂, ZrTiO₄ at 2.1 Å, which ranks 0.41 J/m² behind: valence offset +1.76 eV, conduction offset +0.41 eV, dipole +1.60 eV and work of separation 0.48 J/m², with a bare ionisation energy of 5.60 eV for Pb₂ZrTiO₆ and Ga–O nearest across (its joined cell's furthest atom, of Ga, moved 0.79 Å)"], "bonding": "shortest distance across 1.87 Å (Ga–O, the film's atom first); contacts within 1.17 times their covalent radii and 0.7 Å of both atoms' shortest: Ga–O 3.0 per nm² at 1.87–1.94 Å, P–Zr 4.5 per nm² at 2.68–3.01 Å, Ga–Zr 1.5 per nm² at 3.28 Å", "structure": {"cell_A": [[5.772, 0.0, 0.0], [-0.354, 11.539, 0.0], [0.0, 0.0, 56.0]], "symbols": "O Pb Pb O Zr Ti O O O O O Pb Pb O Zr Ti O O O O O Pb Pb O Zr Ti O O O O O Pb Pb O Zr Ti O O O O O Pb Pb O Zr Ti O O O O O Pb Pb O Zr Ti O O O O O Pb Pb O Zr Ti O O O O O Pb Pb O Zr Ti O O O O O Pb Pb O Zr Ti O O O O O Pb Pb O Zr Ti O O O O Ga As Ga P Ga As Ga P Ga As Ga P Ga As Ga P Ga As Ga P Ga As Ga P Ga As Ga P Ga As Ga P Ga As Ga P Ga As Ga P Ga As Ga P Ga As Ga P Ga As Ga P Ga As Ga P Ga As Ga P Ga As Ga P Ga As Ga P Ga As Ga P", "substrate_atoms": 100, "positions_from_the_learned_potential_A": [[4.8, 1.56, 6.91], [4.09, 3.87, 7.01], [1.29, 1.43, 6.94], [1.72, 3.7, 7.04], [4.5, 1.13, 8.91], [1.47, 4.09, 8.87], [3.43, 2.86, 8.96], [-0.03, 5.16, 8.81], [2.82, 5.53, 8.83], [0.63, 2.26, 9.01], [1.74, 3.92, 10.88], [1.43, 1.33, 11.02], [4.18, 4.1, 10.97], [4.72, 1.11, 11.0], [1.51, 4.14, 12.95], [4.49, 1.24, 12.95], [0.11, 5.5, 12.95], [3.18, 2.52, 12.95], [0.28, 2.45, 12.95], [3.16, 5.42, 12.95], [4.69, 1.05, 14.9], [4.25, 4.28, 14.96], [1.45, 1.39, 14.96], [1.72, 3.93, 15.02], [4.48, 1.25, 16.97], [1.52, 4.12, 16.97], [3.08, 2.61, 16.97], [0.2, 5.4, 16.97], [3.07, 5.33, 16.97], [0.36, 2.53, 16.97], [1.72, 3.93, 18.92], [1.45, 1.39, 18.98], [4.25, 4.28, 18.98], [4.69, 1.05, 19.04], [1.56, 4.06, 20.98], [4.51, 1.3, 21.04], [0.2, 5.53, 20.98], [3.19, 2.58, 21.02], [0.24, 2.49, 20.92], [3.21, 5.43, 21.08], [4.62, 1.08, 22.95], [4.48, 4.24, 23.07], [1.61, 1.23, 23.29], [1.45, 4.21, 23.08], [4.57, 1.21, 25.12], [1.79, 4.03, 24.86], [3.08, 2.59, 24.72], [0.65, 5.07, 25.8], [3.24, 5.34, 24.83], [0.37, 2.49, 24.88], [4.63, 7.33, 6.91], [3.92, 9.64, 7.01], [1.12, 7.2, 6.94], [1.54, 9.47, 7.04], [4.32, 6.9, 8.91], [1.29, 9.86, 8.87], [3.26, 8.63, 8.96], [-0.2, 10.93, 8.81], [2.64, 11.3, 8.83], [0.45, 8.03, 9.01], [1.57, 9.69, 10.88], [1.26, 7.1, 11.02], [4.01, 9.87, 10.97], [4.54, 6.88, 11.0], [1.33, 9.91, 12.95], [4.32, 7.01, 12.95], [-0.07, 11.27, 12.95], [3.0, 8.28, 12.95], [0.1, 8.22, 12.95], [2.98, 11.19, 12.95], [4.51, 6.82, 14.9], [4.07, 10.05, 14.96], [1.27, 7.16, 14.96], [1.54, 9.7, 15.02], [4.31, 7.02, 16.97], [1.34, 9.89, 16.97], [2.9, 8.38, 16.97], [0.03, 11.17, 16.97], [2.9, 11.1, 16.97], [0.18, 8.3, 16.97], [1.54, 9.7, 18.92], [1.27, 7.16, 18.98], [4.07, 10.05, 18.98], [4.51, 6.82, 19.04], [1.35, 9.93, 20.94], [4.34, 7.0, 20.98], [-0.14, 11.2, 21.0], [3.02, 8.25, 21.03], [0.14, 8.18, 20.91], [2.93, 11.21, 20.99], [4.74, 6.9, 23.06], [4.26, 10.21, 22.96], [1.33, 6.99, 22.73], [1.23, 9.53, 23.01], [4.17, 7.17, 25.04], [1.37, 9.86, 24.77], [2.79, 8.47, 24.97], [-0.04, 11.19, 24.76], [2.67, 11.23, 24.73], [0.1, 8.55, 25.57], [2.51, 10.68, 48.35], [1.59, 1.04, 49.09], [0.25, 1.07, 47.01], [4.33, 10.67, 46.87], [2.91, 10.69, 44.94], [1.7, 1.06, 44.99], [0.25, 1.08, 43.02], [4.32, 10.68, 43.02], [2.93, 10.72, 41.08], [1.73, 1.08, 41.09], [0.25, 1.08, 39.15], [4.32, 10.68, 39.15], [2.93, 10.72, 37.21], [1.73, 1.08, 37.21], [0.25, 1.08, 35.27], [4.32, 10.68, 35.27], [2.93, 10.72, 33.33], [1.73, 1.08, 33.33], [0.22, 1.09, 31.45], [4.32, 10.67, 31.41], [2.97, 10.67, 29.44], [1.86, 1.07, 29.61], [0.02, 1.09, 28.16], [4.28, 10.8, 27.48], [2.63, 6.84, 48.35], [1.35, 8.73, 49.09], [0.01, 8.77, 47.01], [4.44, 6.82, 46.87], [3.03, 6.85, 44.94], [1.46, 8.75, 44.99], [0.01, 8.77, 43.02], [4.44, 6.83, 43.02], [3.05, 6.87, 41.08], [1.5, 8.77, 41.09], [0.01, 8.77, 39.15], [4.44, 6.83, 39.15], [3.05, 6.87, 37.21], [1.5, 8.77, 37.21], [0.01, 8.77, 35.27], [4.44, 6.83, 35.27], [3.05, 6.87, 33.33], [1.5, 8.77, 33.33], [0.03, 8.78, 31.34], [4.42, 6.85, 31.4], [2.96, 6.86, 29.5], [1.47, 8.79, 29.32], [-0.22, 8.78, 27.48], [4.36, 6.79, 27.67], [2.75, 2.99, 48.35], [1.47, 4.89, 49.09], [0.13, 4.92, 47.01], [4.56, 2.98, 46.87], [3.15, 3.0, 44.94], [1.58, 4.9, 44.99], [0.13, 4.93, 43.02], [4.56, 2.99, 43.02], [3.17, 3.02, 41.08], [1.61, 4.92, 41.09], [0.13, 4.93, 39.15], [4.56, 2.99, 39.15], [3.17, 3.02, 37.21], [1.61, 4.92, 37.21], [0.13, 4.93, 35.27], [4.56, 2.99, 35.27], [3.17, 3.02, 33.33], [1.61, 4.92, 33.33], [0.13, 4.95, 31.37], [4.56, 3.01, 31.43], [3.19, 3.06, 29.48], [1.58, 4.89, 29.41], [-0.03, 4.91, 27.53], [4.52, 2.89, 27.54]], "relaxed_positions_A": [[4.8, 1.56, 6.91], [4.09, 3.87, 7.01], [1.29, 1.43, 6.94], [1.72, 3.7, 7.04], [4.5, 1.13, 8.91], [1.47, 4.09, 8.87], [3.43, 2.86, 8.96], [-0.03, 5.16, 8.81], [2.82, 5.53, 8.83], [0.63, 2.26, 9.01], [1.74, 3.92, 10.88], [1.43, 1.33, 11.02], [4.18, 4.1, 10.97], [4.72, 1.11, 11.0], [1.51, 4.14, 12.95], [4.49, 1.24, 12.95], [0.11, 5.5, 12.95], [3.18, 2.52, 12.95], [0.28, 2.45, 12.95], [3.16, 5.42, 12.95], [4.69, 1.05, 14.9], [4.25, 4.28, 14.96], [1.45, 1.39, 14.96], [1.72, 3.93, 15.02], [4.48, 1.25, 16.97], [1.52, 4.12, 16.97], [3.08, 2.61, 16.97], [0.2, 5.4, 16.97], [3.07, 5.33, 16.97], [0.36, 2.53, 16.97], [1.72, 3.93, 18.92], [1.45, 1.39, 18.98], [4.25, 4.28, 18.98], [4.69, 1.05, 19.04], [1.56, 4.08, 20.98], [4.51, 1.28, 21.04], [0.21, 5.55, 20.96], [3.19, 2.57, 21.03], [0.24, 2.49, 20.92], [3.21, 5.43, 21.07], [4.63, 1.08, 22.95], [4.47, 4.15, 23.12], [1.58, 1.22, 23.27], [1.43, 4.23, 23.08], [4.55, 1.2, 25.14], [1.77, 4.03, 24.85], [3.07, 2.59, 24.69], [0.62, 5.1, 25.77], [3.23, 5.33, 24.82], [0.36, 2.49, 24.88], [4.63, 7.33, 6.91], [3.92, 9.64, 7.01], [1.12, 7.2, 6.94], [1.54, 9.47, 7.04], [4.32, 6.9, 8.91], [1.29, 9.86, 8.87], [3.26, 8.63, 8.96], [-0.2, 10.93, 8.81], [2.64, 11.3, 8.83], [0.45, 8.03, 9.01], [1.57, 9.69, 10.88], [1.26, 7.1, 11.02], [4.01, 9.87, 10.97], [4.54, 6.88, 11.0], [1.33, 9.91, 12.95], [4.32, 7.01, 12.95], [-0.07, 11.27, 12.95], [3.0, 8.28, 12.95], [0.1, 8.22, 12.95], [2.98, 11.19, 12.95], [4.51, 6.82, 14.9], [4.07, 10.05, 14.96], [1.27, 7.16, 14.96], [1.54, 9.7, 15.02], [4.31, 7.02, 16.97], [1.34, 9.89, 16.97], [2.9, 8.38, 16.97], [0.03, 11.17, 16.97], [2.9, 11.1, 16.97], [0.18, 8.3, 16.97], [1.54, 9.7, 18.92], [1.27, 7.16, 18.98], [4.07, 10.05, 18.98], [4.51, 6.82, 19.04], [1.34, 9.93, 20.95], [4.35, 7.0, 20.99], [-0.12, 11.22, 21.01], [3.02, 8.25, 21.03], [0.14, 8.19, 20.89], [2.94, 11.21, 20.98], [4.74, 6.91, 23.04], [4.24, 10.19, 22.99], [1.35, 6.98, 22.73], [1.2, 9.52, 23.02], [4.16, 7.15, 25.01], [1.35, 9.86, 24.77], [2.8, 8.48, 24.93], [-0.05, 11.19, 24.76], [2.67, 11.23, 24.7], [0.1, 8.54, 25.56], [2.51, 10.68, 48.34], [1.59, 1.04, 49.08], [0.25, 1.07, 47.0], [4.33, 10.67, 46.86], [2.91, 10.69, 44.93], [1.7, 1.05, 44.98], [0.25, 1.07, 43.01], [4.32, 10.68, 43.01], [2.93, 10.71, 41.07], [1.73, 1.07, 41.08], [0.25, 1.07, 39.14], [4.32, 10.68, 39.14], [2.93, 10.71, 37.2], [1.73, 1.07, 37.2], [0.25, 1.07, 35.26], [4.32, 10.68, 35.26], [2.93, 10.71, 33.32], [1.73, 1.07, 33.32], [0.22, 1.09, 31.43], [4.33, 10.67, 31.4], [2.99, 10.67, 29.43], [1.87, 1.06, 29.6], [0.05, 1.1, 28.15], [4.28, 10.82, 27.45], [2.63, 6.83, 48.34], [1.35, 8.73, 49.08], [0.02, 8.76, 47.0], [4.45, 6.82, 46.86], [3.03, 6.84, 44.93], [1.46, 8.74, 44.98], [0.01, 8.77, 43.01], [4.44, 6.83, 43.01], [3.05, 6.87, 41.07], [1.5, 8.76, 41.08], [0.01, 8.77, 39.14], [4.44, 6.83, 39.14], [3.05, 6.87, 37.2], [1.5, 8.76, 37.2], [0.01, 8.77, 35.26], [4.44, 6.83, 35.26], [3.05, 6.87, 33.32], [1.5, 8.76, 33.32], [0.03, 8.78, 31.33], [4.43, 6.85, 31.39], [2.95, 6.86, 29.5], [1.47, 8.79, 29.3], [-0.23, 8.79, 27.46], [4.35, 6.8, 27.67], [2.75, 2.99, 48.34], [1.47, 4.88, 49.08], [0.13, 4.92, 47.0], [4.56, 2.97, 46.86], [3.15, 3.0, 44.93], [1.58, 4.9, 44.98], [0.13, 4.92, 43.01], [4.56, 2.98, 43.01], [3.17, 3.02, 41.07], [1.62, 4.92, 41.08], [0.13, 4.92, 39.14], [4.56, 2.98, 39.14], [3.17, 3.02, 37.2], [1.62, 4.92, 37.2], [0.13, 4.92, 35.26], [4.56, 2.98, 35.26], [3.17, 3.02, 33.32], [1.62, 4.92, 33.32], [0.13, 4.95, 31.36], [4.57, 3.01, 31.41], [3.2, 3.06, 29.47], [1.58, 4.89, 29.38], [-0.04, 4.92, 27.51], [4.52, 2.88, 27.52]], "largest_force_eV_per_A": 0.012}, "notes_on_the_results": {"warnings": ["The comparison with measurements had no search of the whole zone, and took every spin–orbit shift from r²SCAN, so it doesn't test how the edges of Pb₂ZrTiO₆ are found here."]}, "run_times": ["structure search with the learned potential PET-MAD and D3 (172 atoms): 618 s on 16 vCPUs (Intel Xeon).", "r²SCAN+rVV10 potentials and edges of a bulk crystal in our DFT code, 2 runs (4 to 10 atoms): 7 s each on 16 vCPUs (AMD EPYC, Intel Xeon).", "HSE06 band edges of a bulk crystal in our DFT code, 2 runs (4 to 10 atoms): 6 to 39 s each on 16 vCPUs (AMD EPYC, Intel Xeon).", "r²SCAN+rVV10 relaxation of a slab in our DFT code, 7 runs (72 to 172 atoms): 48 to 878 s each on 16 vCPUs (AMD EPYC).", "r²SCAN+rVV10 single point of a slab in our DFT code, 7 runs (72 to 172 atoms): 40 to 243 s each on 16 vCPUs (AMD EPYC, Intel Xeon).", "HSE06 band edges of Pb₂ZrTiO₆, at listed points and over the zone, in our DFT code (10 atoms): 21 s on 16 vCPUs (AMD EPYC).", "HSE06 band edges of Pb₂ZrTiO₆ over the zone, without and with spin–orbit coupling, each started from r²SCAN, in our DFT code (10 atoms): 351 s on 16 vCPUs (Intel Xeon).", "HSE06 band edges of Ga₂AsP, at listed points and over the zone, in our DFT code (4 atoms): 11 s on 16 vCPUs (Intel Xeon)."]}